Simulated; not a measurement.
{"material": "Pm-3m ScPd₃(110) on Fm-3m SrF₂(110)", "family": "metals on semiconductors and insulators", "design": {"substrate": "SrF2", "film": "ScPd3", "fit": 1}, "method": "One abrupt interface between two stoichiometric slabs in vacuum, at 0 K, with the film strained to the substrate. Indices are on the axes of each space group's standard setting. Each crystal was relaxed beforehand in r²SCAN+rVV10 in VASP. The learned potential PET-MAD ranked its faces and endings, and with D3 chose the arrangement, and but for magnetic metals and some other magnets set the film's thinning and inner displacements and each slab's far face, which DFT holds as they are. r²SCAN+rVV10 in our DFT code (PAW, 480 eV, dipole correction) relaxed up to 6 Å on each side of the interface, and the same atoms of each slab alone, for up to three pairs of endings. The values are those of the pair with the highest work of separation less the cost of its two cuts, which is the potential's less what the bare slabs gain in DFT. Band edges are those of the unstrained bulk crystals in HSE06, plus any spin–orbit shift from r²SCAN in VASP, lined up by the atoms' potentials in each slab's middle, and followed to the interface along any field there.", "check_against_measurements": {"summary": "The barriers were compared with published measurements on 249 pairs, whatever face was measured and with a pair's two barriers related by its measured gap, and were 0.45 eV off for electrons and 0.53 for holes (root mean square), with the largest misses on wide gaps. Their differences between two substrates under one metal beat predicting none, though for electrons only narrowly without the gaps of over 5 eV, but those between two metals on one substrate didn't: they were 0.44 eV off against 0.38, though 70% of those measured at 0.2 eV or more had the right sign. The works were compared with those of 62 pairs, mostly from liquid drops on ceramics or glass and then raised by 28% (the median by which the solid metals' calculated surface energies exceed their liquids' measured surface tensions), and were 0.76 J/m² too high on average, most of all on nitrides, SiC and diamond, and their differences were worse than predicting none (1.04 against 0.54 J/m²). The dipole is unchecked. Where two metals' barriers were calculated to differ by 0.65 eV or more, the measured difference was typically a third of that, so a ranking of metals is the calculation's, and may not hold in real contacts. The 25 electron barriers that were calculated at 0.6 eV or less, with 1.5 eV or more for holes, were 0.5 eV too low on average. About a fifth of the library was added after this comparison: most of its magnets, ordered alloys and semimetals, every crystal of over 24 atoms, and those with Pr, Nd or a noble gas. Eleven electron barriers with those metals, seven of them Cr's, were then 0.77 eV off, or 0.43 without Cr on BN, which was 2.2 eV too low. Three more were stopped unfinished.", "properties": {"electron barrier": {"bar": "missed, with an error in a change of substrate of 0.63 eV, against a bar of 0.40 and 1.31 for predicting no change", "least_change_taken_as_resolved": "0.65 eV"}, "hole barrier": {"bar": "missed, with an error in a change of substrate of 0.80 eV, against a bar of 0.40 and 1.71 for predicting no change", "least_change_taken_as_resolved": "0.8 eV"}}, "failed": {"a barrier's change between two metals on one substrate": "an error of 0.44 eV, against a bar of 0.40 and 0.38 for predicting no change", "work of separation": "an error in a change of 1.04 J/m², against a bar of 0.45 and 0.54 for predicting no change"}}, "known_limit": "Against measurements of liquid metals on crystals with a gap, this method's works of separation did worse than predicting no change. They are those of ideal, clean faces, and can be many times the measured ones, above all on diamond, SiC and nitrides. Our DFT code often warns that a k-mesh, which is shifted off Γ, lacks the crystal's symmetry. For 107 bulk crystals with that warning, the HSE06 gaps were within 0.1 eV of VASP's. Its effect on the slabs is untested.", "warnings": ["Nothing tests how far the two crystals would react in time, or whether this interface could be grown. Other faces, endings or oxygen contents can give very different values."], "substrate": {"formula": "SrF2", "space_group": "Fm-3m", "lattice_lengths_A": [5.774, 5.774, 5.774], "face": "(110)", "cells_in_the_ending": 1, "outer_planes_before_relaxing": "SrF₂, SrF₂ at 2.0 Å", "on_the_relaxed_bare_face": "each element's outermost atom lies at a depth of 0.0 Å for F and 0.1 Å for Sr", "hse06_gap_eV": 9.07, "r2scan_rvv10_gap_without_spin_orbit_coupling_eV": 7.5, "spin_orbit_coupling_included": true, "bare_ionisation_energy_eV": 8.59, "bare_electron_affinity_eV": -0.49}, "film": {"formula": "ScPd3", "space_group": "Pm-3m", "lattice_lengths_A": [3.966, 3.966, 3.966], "face": "(110)", "cells_in_the_ending": 1, "outer_planes_before_relaxing": "ScPd, Pd₂ at 1.4 Å, ScPd at 2.8 Å", "on_the_relaxed_bare_face": "each element's outermost atom lies at a depth of 0.0 Å for Pd and 0.1 Å for Sc", "note": "The lattice lengths are the unstrained crystal's, and the bare levels the strained film's.", "bare_work_function_eV": 3.8}, "fit": "1 cell of ScPd₃(110) on 1 of SrF₂(110), with [001] along [1-10], in 23.6 Å² and 47 atoms; the film is strained by +2.9% and +2.9% in the plane and −1.8% along its normal", "values": {"electron_barrier_eV": 1.95, "hole_barrier_eV": 7.13, "work_of_separation_J_per_m2": 1.4, "shortest_distance_across_A": 2.25, "interface_dipole_eV": 2.34}, "standard_errors": {}, "definitions": {"electron_barrier_eV": "The substrate's conduction edge less the Fermi level.", "hole_barrier_eV": "The Fermi level less the substrate's valence edge.", "work_of_separation_J_per_m2": "The energy to part the interface into two relaxed slabs, with the film still strained.", "shortest_distance_across_A": "The shortest distance between an atom of the substrate and one of the film.", "interface_dipole_eV": "How far joining raises the film's levels against the substrate's, from where a common vacuum level puts them."}, "search": ["the learned potential PET-MAD, with D3's dispersion, relaxed 30 placings of 3 pairs of endings, and has a work of separation of 1.72 J/m² for this one", "SrF₂ ends, before relaxing and in one cell of its face, in SrF₂, SrF₂ at 2.0 Å", "ScPd₃ ends, before relaxing and in one cell of its face, in ScPd, Pd₂ at 1.4 Å, ScPd at 2.8 Å"], "other_endings": ["in the same DFT with ScPd₃ ending in Pd₂, ScPd at 1.4 Å, Pd₂ at 2.8 Å, which ranks 0.45 J/m² behind: electron barrier 3.40 eV, hole barrier 5.67 eV, dipole +1.59 eV and work of separation 0.95 J/m², with a bare work function of 4.51 eV for ScPd₃ and Pd–F nearest across (its joined cell's furthest atom, of Pd, moved 0.17 Å)", "in the same DFT with ScPd₃ ending in Pd, ScPd at 1.4 Å, Pd₂ at 2.8 Å (the cut goes through a plane of Pd₂, and leaves it partly filled, with Pd), which ranks 0.53 J/m² behind: electron barrier 2.71 eV, hole barrier 6.36 eV, dipole +1.96 eV and work of separation 1.05 J/m², with a bare work function of 4.18 eV for ScPd₃ and Sc–F nearest across (its joined cell's furthest atom, of F, moved 0.44 Å)"], "bonding": "shortest distance across 2.25 Å (Sc–F, the film's atom first); contacts within 1.17 times their covalent radii and 0.7 Å of both atoms' shortest: Sc–F 8.5 per nm² at 2.25–2.26 Å, Pd–Sr 17.0 per nm² at 3.10–3.51 Å", "structure": {"cell_A": [[4.083, 0.0, 0.0], [0.0, 5.774, 0.0], [0.0, 0.0, 44.8]], "symbols": "Sr F F Sr F F Sr F F Sr F F Sr F F Sr F F Sr F F Sr F F Sr F F Pd Pd Sc Pd Pd Pd Sc Pd Pd Pd Sc Pd Pd Pd Sc Pd Pd Pd Sc Pd", "substrate_atoms": 27, "positions_from_the_learned_potential_A": [[4.08, 5.77, 7.28], [2.04, 1.35, 7.15], [2.04, 4.42, 7.14], [2.04, 2.89, 9.1], [0.0, 4.33, 9.19], [0.0, 1.45, 9.19], [4.08, 0.0, 11.23], [2.04, 1.45, 11.19], [2.04, 4.33, 11.19], [2.04, 2.89, 13.25], [0.0, 4.33, 13.25], [0.0, 1.44, 13.25], [0.0, 0.0, 15.29], [2.04, 1.44, 15.29], [2.04, 4.33, 15.29], [2.04, 2.89, 17.33], [0.0, 4.33, 17.33], [0.0, 1.44, 17.33], [4.08, 5.77, 19.34], [2.04, 1.44, 19.4], [2.04, 4.34, 19.4], [2.04, 2.89, 21.37], [4.08, 4.34, 21.47], [4.08, 1.44, 21.47], [4.08, 5.77, 23.46], [2.04, 1.58, 23.53], [2.04, 4.19, 23.53], [4.07, 4.29, 37.66], [4.08, 1.45, 37.66], [2.04, 2.87, 36.44], [2.03, 5.76, 36.37], [4.07, 1.43, 35.0], [4.07, 4.31, 35.0], [2.03, 5.76, 33.68], [2.03, 2.87, 33.65], [4.07, 4.31, 32.3], [4.07, 1.42, 32.3], [2.03, 2.87, 30.92], [2.03, 5.75, 30.92], [4.07, 1.44, 29.53], [4.07, 4.29, 29.53], [2.03, 5.75, 28.34], [2.03, 2.87, 28.12], [4.07, 4.23, 26.69], [4.07, 1.52, 26.69], [2.03, 2.88, 25.32], [2.03, 5.77, 25.87]], "relaxed_positions_A": [[4.08, 5.77, 7.28], [2.04, 1.35, 7.15], [2.04, 4.42, 7.14], [2.04, 2.89, 9.1], [0.0, 4.33, 9.19], [0.0, 1.45, 9.19], [4.08, 0.0, 11.23], [2.04, 1.45, 11.19], [2.04, 4.33, 11.19], [2.04, 2.89, 13.25], [0.0, 4.33, 13.25], [0.0, 1.44, 13.25], [0.0, 0.0, 15.29], [2.04, 1.44, 15.29], [2.04, 4.33, 15.29], [2.04, 2.89, 17.33], [0.0, 4.33, 17.33], [0.0, 1.44, 17.33], [4.08, 5.77, 19.38], [2.04, 1.44, 19.36], [2.04, 4.33, 19.37], [2.04, 2.88, 21.39], [4.08, 4.34, 21.43], [4.08, 1.43, 21.43], [4.08, 5.77, 23.51], [2.04, 1.58, 23.49], [2.04, 4.19, 23.48], [4.08, 4.29, 37.64], [4.08, 1.46, 37.64], [2.04, 2.88, 36.42], [2.04, 5.76, 36.35], [4.08, 1.43, 34.98], [4.08, 4.32, 34.98], [2.04, 5.76, 33.66], [2.03, 2.88, 33.64], [4.08, 4.32, 32.28], [4.08, 1.43, 32.28], [2.03, 2.87, 30.91], [2.03, 5.76, 30.91], [4.08, 1.45, 29.5], [4.08, 4.3, 29.5], [2.03, 5.76, 28.32], [2.03, 2.87, 28.1], [4.08, 4.23, 26.67], [4.08, 1.53, 26.66], [2.04, 2.88, 25.32], [2.04, 5.77, 25.84]], "largest_force_eV_per_A": 0.008}, "run_times": ["structure search with the learned potential PET-MAD and D3 (47 atoms): 144 s on 16 vCPUs (AMD EPYC).", "r²SCAN+rVV10 potentials and edges of a bulk crystal in our DFT code (3 atoms): 8 s on 16 vCPUs (Intel Xeon).", "HSE06 band edges of a bulk crystal in our DFT code (3 atoms): 9 s on 16 vCPUs (Intel Xeon).", "r²SCAN+rVV10 relaxation of a slab in our DFT code (47 atoms): 449 s on 16 vCPUs (Intel Xeon).", "r²SCAN+rVV10 single point of a slab in our DFT code, 7 runs (20 to 47 atoms): 31 to 355 s each on 16 vCPUs (Intel Xeon).", "r²SCAN+rVV10 relaxation of a slab in our DFT code, 6 runs (20 to 47 atoms): 23 to 577 s each on 16 vCPUs (Intel Xeon)."]}